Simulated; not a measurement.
{"property": "migration barrier, by several methods", "host": "SiGe", "host_structure": "ordered zinc-blende", "defect": "interstitial Li", "charge": 1, "unpaired_electrons": 0, "definition": "The highest point of the lowest path that was found on which the guest can travel without end in at least one direction, counted from the defect's lowest form (a form is a relaxed local minimum), at a fixed charge and spin. As for diffusion in equilibrium, the path needn't pass through that form, though a guest that starts there has to get out of it first. The guest may take a host atom's site while that atom stays beside it (within 3.3 Å for the lowest form, unless the path has a lower one, and about 4.7 Å on the way, or 0.3 Å more in the larger cell). It leaves out the energy to form the defect, and any trapping at others. That path is r²SCAN's, for travel in all three dimensions. Only this charge was tried. It needn't be the stable one at a given Fermi level.", "in_every_method": "The structures are r²SCAN's, in fixed supercells on the host's r²SCAN lattice, and the other methods' values are at those. A method shares the doubts of those that it builds on. There is no zero-point, thermal or spin–orbit term, and the two functionals have no added dispersion term. The values are for supercells with no spin polarisation, and a state with opposite moments on two parts of the defect can be lower. A charged cell has a uniform background, and no correction, which would nearly cancel in a barrier.", "check_against_measurements": "The measured barriers were of guests and vacancies, mostly in silicon, all under 2.1 eV, and none of a halogen. RPA+ and CCSD(T) came no nearer than r²SCAN. The search can miss a lower form or path, which no later method would mend, and a measured barrier can include trapping or be along a harder direction.", "methods": [{"method": "r²SCAN", "program": "dft", "how": "Plane-wave PAW DFT, on the host's r²SCAN lattice, with the supercell fixed and all atoms free. Forms were relaxed from many starts and joined by climbing-image elastic bands, in r²SCAN at 420 eV, in 64 sites with 2×2×2 k-points. The search then went on from its low forms and hops in 216 sites with one mean-value k-point. In all it took 43 relaxations and 10 bands in r²SCAN. r²SCAN's barrier is from single points on the deciding structures, at 520 eV with 2×2×2 k-points. Those runs were made earlier, and aren't among the times below.", "known_error": "It missed 20 measured barriers in covalent semiconductors by 0.11 eV on average (at worst 0.75 too low).", "barrier_eV": 0.58}, {"method": "HSE06", "program": "dft", "how": "r²SCAN's value, plus the change from r²SCAN to HSE06 in self-consistent single points, in 64 sites at 520 eV with 2×2×2 k-points.", "known_error": "It missed 20 measured barriers in covalent semiconductors by 0.14 eV on average (at worst 0.76 too low).", "barrier_eV": 0.56}, {"method": "RPA+ on r²SCAN's orbitals", "program": "dft", "how": "r²SCAN's value, plus the change from r²SCAN to exact exchange with random-phase correlation and a local short-range correction, evaluated once on r²SCAN's orbitals. That is for the whole cell of 64 sites at 500 eV, without the cores' correlation, at the one k-point (½, ½, 0).", "known_error": "It missed 19 measured barriers in covalent semiconductors by 0.11 eV on average (at worst 0.78 too low). Another k-point moved its change by up to 0.24 eV in a test with a small gap, and by 0.03 or less in four others.", "barrier_eV": 0.57, "each_run_with_its_scf": ["14.7 minutes on 32 vCPUs, with 18 GiB", "14.1 minutes on 32 vCPUs, with 18 GiB"]}, {"method": "RPA+ on HSE06's orbitals", "program": "dft", "how": "HSE06's value, plus the change from HSE06 to exact exchange with random-phase correlation and a local short-range correction, evaluated once on HSE06's orbitals. That is for the whole cell of 64 sites at 500 eV, without the cores' correlation, at the one k-point (½, ½, 0).", "known_error": "It missed 20 measured barriers in covalent semiconductors by 0.11 eV on average (at worst 0.77 too low). Other k-points moved its change by up to 0.05 eV in five hops in Si and Ge.", "barrier_eV": 0.57, "each_run_with_its_scf": ["16.4 minutes on 32 vCPUs, with 23 GiB", "17.0 minutes on 32 vCPUs, with 23 GiB"]}, {"method": "CCSD(T) embedded in RPA+", "program": "dft", "how": "The value in RPA+ on HSE06's orbitals, plus the change when coupled cluster with singles, doubles and perturbative triples replaces it for 74 electrons on and around 1 Li, 4 Ge and 3 Si, in the same cell and at the same k-point. It keeps about 8 to 11 virtual natural orbitals for each occupied one, with an MP2 correction for more. The rest of the crystal stays in RPA+.", "known_error": "It missed 20 measured barriers in covalent semiconductors by 0.11 eV on average (at worst 0.73 too low). A larger region or more virtual orbitals moved it by up to 0.03 eV in five simple closed-shell hops.", "doubts": ["Some of these results are doubtful; see the notes after them."], "barrier_eV": 0.59, "each_run_with_its_scf_and_rpa": ["71.0 minutes on 60 vCPUs, with 54 GiB", "88.7 minutes on 60 vCPUs, with 52 GiB"], "notes_on_the_results": {"doubts": ["The region's orbitals weren't clearly set apart from the rest in both structures, so the two regions may not be alike.", "The program warned of embedding_orbital_count_uncertain, as given below."]}}], "warnings_in_those_runs": {"correlation_precision": "With these settings, the correlated method runs partly below double precision.", "embedding_orbital_count_uncertain": "The ccsd_t region doesn't have a well-defined number of occupied orbitals, so its energy can jump between runs."}, "structures": {"about": "r²SCAN's places in the smaller cell, in Å, of the atoms near the change, at the minimum and then at the saddle, where like atoms are paired by nearness. The saddle needn't lie beside the minimum, so the arrows needn't show a single hop, and an atom's periodic image may be nearer to the guest than the place that is shown. A star marks CCSD(T)'s region.", "unit_cell_ang": [[5.545, 0.0, 0.0], [0.0, 5.545, 0.0], [0.0, 0.0, 5.545]], "supercell_ang": [[0.0, 0.0, 11.09], [11.09, 0.0, 0.0], [0.0, 11.09, 0.0]], "atoms": ["Li* 0.00 0.00 0.00 → -0.70 -0.70 0.70", "Ge* -1.43 1.43 1.43 → -1.42 1.47 1.43", "Ge* 1.43 -1.43 1.43 → 1.47 -1.43 1.43", "Ge* -1.43 -1.43 -1.43 → -1.42 -1.43 -1.47", "Si* -2.80 0.00 0.00 → -2.86 0.04 -0.05", "Si* 0.00 0.00 2.80 → 0.05 0.04 2.86", "Si* 0.00 -2.80 0.00 → 0.05 -2.86 -0.05", "Ge* 1.43 1.43 -1.43 → 1.37 1.37 -1.37", "Si 2.80 0.00 0.00 → 2.79 0.00 0.00", "Si 0.00 2.80 0.00 → 0.00 2.78 0.00", "Si 0.00 0.00 -2.80 → 0.00 0.00 -2.79"]}, "run_times": ["r²SCAN single point, in the DFT code, 2 runs (65 atoms): 19 s each on 16 vCPUs (AMD EPYC).", "HSE06 single point, in the DFT code, 2 runs (65 atoms): 106 to 117 s each on 16 vCPUs (AMD EPYC).", "RPA+ single point on r²SCAN's orbitals, in the DFT code, 2 runs (65 atoms): 844 to 885 s each on 32 vCPUs (AMD EPYC).", "RPA+ single point on HSE06's orbitals, in the DFT code, 2 runs (65 atoms): 987 to 1,022 s each on 32 vCPUs (AMD EPYC).", "CCSD(T) within RPA+ single point on HSE06's orbitals, in the DFT code, 2 runs (65 atoms): 4,260 to 5,324 s each on 60 vCPUs (Intel Xeon)."]}